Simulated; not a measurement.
{"property": "binding of a point defect to a dislocation", "host": "Al", "host_structure": "fcc", "dislocation": "1/2⟨110⟩ 60° dislocation", "burgers_vector": "1/2⟨110⟩, 2.84 Å long", "line": "⟨110⟩", "glide_plane": "{111}", "defect": "V in place of Al", "series": ["Substitutes for Al, and its vacancy, at the 1/2⟨110⟩ 60° dislocation in Al, by defect", "V in place of Al at the dislocations of Al, by dislocation", "Substitutional V at the 1/2⟨110⟩ 60° dislocation in fcc elements, by host"], "definition": "The defect's energy in the perfect crystal less that at its best place found at the core, each over the same cell without it, so that a positive value means attraction. The defect is defined by the atoms added and removed, and may take any shape.", "cell": "A periodic cell of 630 atoms, 8.5 Å long along the line, has two straight dislocations of opposite sign. Each lies 24 Å from the nearest other, and the cell was strained to cancel its mean normal stresses across the line, which leaves shear stresses of up to 0.4 GPa. Like dislocations repeat every 43 Å on a glide plane, which makes a split or spread core narrower than a lone one. One dislocation takes the defect.", "method": "Plane-wave PAW DFT in our DFT code, at 0 K, with no vibrations or spin–orbit coupling. Every run has a cutoff of 330 eV (the middle of its fade, and below the program's default for many elements) and Gaussian smearing of 0.25 eV. PBEsol relaxed the structures, at its own lattice. The values in r²SCAN and RPBE are single points on those, scaled to each one's own volume. Each supercell's energy follows our DFT code's search for lower electronic states, magnetic ones included. The reference is a perfect supercell of 243 atoms with the same length along the line. Forces are under 0.02 eV/Å, with the atoms over 11 Å across the line from the defect held, on a 1×1×2 k-mesh that is shifted by a quarter step. Half-shifted meshes of 2×2×7 and 3×3×7 in the two cells, run from the same moments with no new search, change PBEsol's binding by +0.04 eV, which is added to each method's value. They also decide between places within 0.08 eV.", "search": "At the core the learned potential PET-OMat made 39 relaxations, from unlike sites and from random leaps. DFT relaxed 5 structures: the lowest of those and some sites picked for their strain or bonding. The perfect crystal was searched likewise, with 1 in DFT.", "known_errors": "This kind of calculation narrowly missed its check against measurements. r²SCAN gave 9 of 13 bindings within a factor of 1.5 (median error 18%), while H in Al, N in Fe, O in Ta and Ag in Al were 36 to 70% too weak. Differences between like cases had 13 of 16 signs right, but a median error of 53%, where 50% was allowed. That covers only the hosts Al, Fe, Ni, Cu, Ag, Ta and W. In a test with embedded-atom potentials, this cell bound a vacancy 15% more strongly in Al and 26% more strongly in Cu than a cell over twice as wide. In 5 DFT repeats, a line at least half as long again changed the binding by 0.015 eV (3%) on average. In 11 random cases, a search twice as wide and from another seed changed none by over 0.03 eV (3%). On nine bindings in Al, Cu, Mo and W, eight of them in smaller cells, r²SCAN in VASP differed by 0.012 eV (2%) on average, and by at most 0.035 eV (9%). On 27 in Al, Nb and Ta it differed by 0.029 eV (4%) on average, and most for Fe, whose moments differed too: by 0.12 eV (14%) in Ta, and by 0.23 eV in Nb, where our DFT code found no binding. In 58 tests of r²SCAN, PBEsol and RPBE on small cells, these settings gave forces within 0.5% of those at 600 eV with the default cores.", "binding_energy_eV": {"PBEsol": 0.03, "r²SCAN": 0.02, "RPBE": 0.03}, "agreement": "At least one is within 0.03 eV of zero, so the sign is unsure. They span 0.01 eV, or 37% of their mean size.", "by_place": {"about": "PBEsol's binding at each unlike place that it relaxed, on the relaxations' mesh, plus the finer meshes' change of the best place's binding. So the other rows can be 0.1 eV off.", "columns": ["x from the core's middle (Å)", "y", "the clean site's volume (% over the crystal's)", "nearest atoms", "binding (eV)"], "rows": [[-0.3, -1.0, -1.8, "12 Al at 2.64–3.06 Å", 0.03], [-1.8, -3.4, -2.6, "12 Al at 2.69–2.81 Å", 0.04], [6.2, -12.6, -0.1, "12 Al at 2.74–2.78 Å", 0.03, "between the dislocations"], [-2.6, -1.0, -2.3, "11 Al at 2.64–2.79 Å", 0.02], [-2.8, 1.4, 8.2, "12 Al at 2.67–3.01 Å", -0.35]]}, "structures_in_PBEsol": {"about": "Of the main states. Atoms are given in Å from the guest, with z along the line, and at the core y normal to {111}. The crystal's nearest neighbours are 2.84 Å apart. A Löwdin charge depends on its basis, and suits only a comparison of the two places.", "clean_core": {"atoms_unlike_the_crystal's_by_common_neighbour_analysis_in_2.84_ang_of_line": {"hcp": 4, "other": 4}}, "at_the_core": {"ang_from_the_core's_middle": 1.0, "side": "the extra half-plane's (compressed)", "clean_site's_Voronoi_volume_percent_over_the_crystal's": -1.8, "nearest_atoms": "12 Al at 2.64–3.06 Å", "ang_off_its_site": 0.04, "host_atoms_that_moved_over_0.3_bonds": 0, "Lowdin_charge_e": 0.45, "moment_added_to_the_cell_muB": 0.0, "atoms": ["V 0.00 0.00 0.00", "Al -2.25 -0.05 -1.37", "Al 2.32 0.01 1.29", "Al -2.25 -0.07 1.42", "Al 0.52 2.27 -1.30", "Al 2.31 0.03 -1.43", "Al 0.02 -0.08 2.75", "Al 0.01 -0.03 -2.77", "Al 0.82 -2.31 1.28", "Al 0.52 2.27 1.51", "Al -1.52 -2.32 -0.05", "Al 0.82 -2.31 -1.48", "Al -2.03 2.29 0.10", "Al -1.55 -2.43 2.80", "Al 3.23 -2.39 -0.20", "Al 3.25 2.38 0.24", "Al -1.55 -2.43 -2.91"]}, "in_the_perfect_crystal": {"nearest_atoms": "12 Al at 2.76–2.77 Å", "ang_off_its_site": 0.0, "host_atoms_that_moved_over_0.3_bonds": 0, "Lowdin_charge_e": 0.46, "moment_added_to_the_cell_muB": 0.0, "atoms": ["V 0.00 0.00 0.00", "Al -1.59 -2.25 0.00", "Al 1.59 2.25 0.00", "Al 2.39 0.00 -1.39", "Al -2.39 0.00 1.39", "Al -0.79 2.25 1.39", "Al 0.79 -2.25 -1.39", "Al 0.79 -2.25 1.39", "Al 2.39 0.01 1.39", "Al -0.79 2.25 -1.39", "Al 0.00 0.00 2.77", "Al -2.39 -0.01 -1.39", "Al 0.00 0.00 -2.77", "Al 3.30 -2.33 0.00", "Al -3.31 2.33 0.00", "Al -1.66 -2.34 2.85", "Al 1.66 2.34 -2.86", "Al 1.66 2.34 2.85", "Al -1.66 -2.34 -2.86"]}}, "run_times": ["PBEsol relaxation of the host alone in the dipole's cell, with a search for lower electronic states, in our DFT code (630 atoms): 513 s on 32 vCPUs (AMD EPYC).", "a search of a defect's sites and shapes, with the learned potential PET-OMat, 2 runs (243 to 630 atoms): 84 to 96 s each on 16 vCPUs (AMD EPYC).", "PBEsol relaxation of the defect in the dipole's cell, with a search for lower electronic states, in our DFT code, 5 runs (630 atoms): 48 to 63 s each on one H100.", "PBEsol single point of the host alone in the dipole's cell, on a finer mesh, in our DFT code (630 atoms): 22 s on one H100.", "PBEsol single point of the defect in the dipole's cell, on a finer mesh, in our DFT code, 3 runs (630 atoms): 27 to 28 s each on one H100.", "r²SCAN single point of the defect in the dipole's cell, with a search for lower electronic states, in our DFT code (630 atoms): 74 s on one H100.", "r²SCAN single point of the host alone in the dipole's cell, with a search for lower electronic states, in our DFT code (630 atoms): 591 s on 32 vCPUs (AMD EPYC).", "RPBE single point of the defect in the dipole's cell, with a search for lower electronic states, in our DFT code (630 atoms): 42 s on one H100.", "RPBE single point of the host alone in the dipole's cell, with a search for lower electronic states, in our DFT code (630 atoms): 409 s on 32 vCPUs (AMD EPYC).", "PBEsol relaxation of the host alone in the perfect supercell, with a search for lower electronic states, in our DFT code (243 atoms): 136 s on 8 vCPUs (AMD EPYC).", "PBEsol relaxation of the defect in the perfect supercell, with a search for lower electronic states, in our DFT code (243 atoms): 15 s on one H100.", "PBEsol single point of the host alone in the perfect supercell, on a finer mesh, in our DFT code (243 atoms): 67 s on 32 vCPUs (AMD EPYC).", "PBEsol single point of the defect in the perfect supercell, on a finer mesh, in our DFT code (243 atoms): 13 s on one H100.", "r²SCAN single point of the defect in the perfect supercell, with a search for lower electronic states, in our DFT code (243 atoms): 14 s on one H100.", "r²SCAN single point of the host alone in the perfect supercell, with a search for lower electronic states, in our DFT code (243 atoms): 176 s on 8 vCPUs (AMD EPYC).", "RPBE single point of the defect in the perfect supercell, with a search for lower electronic states, in our DFT code (243 atoms): 12 s on one H100.", "RPBE single point of the host alone in the perfect supercell, with a search for lower electronic states, in our DFT code (243 atoms): 156 s on 8 vCPUs (AMD EPYC)."]}